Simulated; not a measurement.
{"formula": "Ba2Pt3CuSi4", "space_group": "P-4m2", "property": "orbital make-up of the electronic states", "method": {"name": "r²SCAN, with Löwdin's projections of the states", "program": "our DFT code", "known_error": "In our tests on 61 crystals, our DFT code and VASP agreed within 0.05 eV on a centre and 1 point on a share nine times in ten, but another choice of orbitals often changes a share by 10 to 60% of itself, and typically moves a centre by 0.1 eV, or by 0.3 for an early metal's d and 0.7 for a metal's p."}, "notes": ["Our DFT code projects the states on free atoms' orbitals, made orthogonal by Löwdin's method, and our own script averages over energy, so counts and shares are approximate.", "A shell's centre is the mean energy of the middle 80% of its filled states, over all its element's atoms, and its marks are the means around their 10% and 90% points. Its count includes its share of the bonds, so a formally empty shell has one too.", "Energies are from the Fermi level, and states are counted down to −12 eV, or −17 for Ba 5p and Si 3p. A shell may have gaps between its marks, so its centre is a mean and needn't be a level. Weight in a distant band can pull a mark far out, and the centre too.", "Densities of states are of both spins, and are converged to about 5%, except beside narrow peaks and in dips. Those at the Fermi level are averaged over about 0.1 eV, so beside a steep edge they take in its tail.", "The rest of the states lies in shells that aren't named, such as most elements' outer s, or in no orbital, as between the atoms. Most metals' empty p shells aren't projected on, so their neighbours' counts and shares take in part of that weight.", "The empty d shell of Ba is projected on for the shares, and not for the counts.", "The d shell of Ba is wide enough to take in part of the neighbours' states, so its weight at the Fermi level can be too high.", "These states are calculated without spin–orbit coupling, which would split Ba 5p and Pt 5d."], "values": {"filled_shells": {"Ba 5p": {"electrons_per_atom": 6.0, "centre_eV": -12.86, "lower_mark_eV": -13.2, "upper_mark_eV": -10.4}, "Pt 5d": {"electrons_per_atom": 9.0, "centre_eV": -3.84, "lower_mark_eV": -5.7, "upper_mark_eV": -1.9}, "Cu 3d": {"electrons_per_atom": 9.7, "centre_eV": -3.26, "lower_mark_eV": -4.1, "upper_mark_eV": -2.4}, "Si 3p": {"electrons_per_atom": 3.1, "centre_eV": -3.25, "lower_mark_eV": -7.1, "upper_mark_eV": -0.4}}, "states_at_the_fermi_level_per_eV_per_atom": 0.53, "mean_states_per_eV_per_atom_in_ranges_from_the_fermi_level": {"−1.5 to 0 eV": 0.54, "−0.3 to 0 eV": 0.55, "0 to 0.3 eV": 0.47, "0 to 1.5 eV": 0.37}, "shares_at_the_fermi_level_percent": {"Si 3p": 46, "Ba 5d": 21, "Pt 5d": 17, "Cu 3d": 4, "the rest": 12}, "states_at_the_fermi_level_per_eV_per_atom_of_its_element": {"Ba 5d": 0.57, "Pt 5d": 0.3, "Cu 3d": 0.2, "Si 3p": 0.62}}, "structure": {"cell": {"a": 4.394, "c": 10.125}, "sites": [["Ba", "2g", 0, 0.5, 0.2508], ["Pt", "1a", 0, 0, 0], ["Pt", "2g", 0, 0.5, 0.6149], ["Cu", "1b", 0.5, 0.5, 0], ["Si", "1c", 0.5, 0.5, 0.5], ["Si", "1d", 0, 0, 0.5], ["Si", "2g", 0, 0.5, 0.882]], "relaxed_in": "r²SCAN", "starting_structure": "a guess, made by putting other elements into a known structure and scaling its cell"}, "ground_state": {"method": "r²SCAN", "program": "our DFT code", "energy_above_hull_meV_per_atom": 142, "magnetic_order": "none"}, "notes_on_the_results": {"notes": ["Within 1.5 eV of the Fermi level the density of states, per eV and atom and averaged over about 0.1 eV, is highest (0.62) at −0.30 eV. It stays above half of that from −1.93 to +1.38 eV, which reaches beyond those 1.5 eV. Within 1.5 eV of the Fermi level it is lowest (0.25) at the upper end of that range."]}, "run_times": {"this_property": ["Our DFT code, r²SCAN single point with density of states, 2 runs (10 atoms, 256 k-points, 1,575-point k-mesh for the density of states): 29 to 31 s each on 16 vCPUs (AMD EPYC).", "Of these, the runs added for the analysis of the shells (methods run: r²SCAN) used 7.7 vCPU-minutes.", "Of these, the runs added for the analysis of the Fermi level (methods run: r²SCAN) used 8.3 vCPU-minutes.", "A calculation may also rest on runs that weren't added for it."]}}